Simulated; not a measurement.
{"formula": "Sr8Mn2PtN8", "space_group": "C2/m", "property": "magnetic ground state among collinear orders", "method": {"name": "r²SCAN", "program": "dft", "known_error": "On metals of V to Ni other than oxides and halides in our tests, it told rightly whether a magnet has a net moment or is an antiferromagnet in 82 of 96, made strong magnets' net moments 14% too large on average, and gave moments to 13 of 22 that have no magnetic order. Its competing phases and elements may have used any of our builds. Put on one zero, their energies agreed within 0.13 meV per atom in nine of ten, but about one magnetic run in fifty ended in another state."}, "notes": ["The moments are spins alone, and a site's is that within a sphere whose radius is about 0.4 of its atom's shortest bond.", "A label such as N1 counts that element's sites, in the structure's order.", "The values with spin–orbit coupling rest on a further run, with no atom moved and the spins started along c. All the others leave it out.", "Plain r²SCAN's moments in the antiferromagnetic metals that we tested were about right where the measured ones are large, but 1 to 2 μB too high where those are about 2 μB or less. Plain r²SCAN also gives moments, small or large, to many metals that have no magnetic order."], "caution": "Some of these results are doubtful; see the notes after them.", "values": {"magnetic_order": "antiferromagnetic", "kind_of_order_is_decided_in_this_method": false, "net_moment_μB_per_formula_unit": 0.0, "site_moments_μB": {"Mn": [1.24, -1.24], "Pt": [0.3, -0.3], "N1": [0.28, -0.28], "N3": [0.05, -0.05]}, "with_spin_orbit": {"sizes_of_spin_moments_μB": {"Mn": 1.22, "Pt": 0.29, "N": {"from": 0.02, "to": 0.26}}}, "without_it_on_the_same_k_points": {"sizes_of_spin_moments_μB": {"Mn": 1.23, "Pt": 0.29, "N": {"from": 0.02, "to": 0.28}}}, "list_of_orders": [{"order": "parallel spins", "energy_meV_per_magnetic_atom": 0}, {"order": "spins opposed in all of the Mn–Mn pairs at 5.09 Å, none at 5.12 Å and none at 6.90 Å", "energy_meV_per_magnetic_atom": 3.0}, {"order": "spins opposed in none of the Mn–Mn pairs at 5.09 Å, none at 5.12 Å and all at 6.90 Å", "energy_meV_per_magnetic_atom": 3.3}, {"order": "spins opposed in none of the Mn–Mn pairs at 5.09 Å, all at 5.12 Å and all at 6.90 Å", "energy_meV_per_magnetic_atom": 3.3}, {"order": "the ground state's order (spins opposed in all of the Mn–Mn pairs at 5.09 Å, none at 5.12 Å and all at 6.90 Å)", "energy_meV_per_magnetic_atom": 6.5}]}, "structure": {"cell": {"a": 18.706, "b": 5.319, "c": 7.467, "beta": 105.31}, "sites": [["Sr", "4i", 0.0948, 0, 0.4748], ["Sr", "4i", 0.1666, 0, 0.9699], ["Sr", "4i", 0.2986, 0, 0.6898], ["Sr", "4i", 0.473, 0, 0.2426], ["Mn", "4i", 0.3129, 0, 0.2908], ["Pt", "2a", 0, 0, 0], ["N", "4i", 0.0283, 0, 0.7605], ["N", "4i", 0.2251, 0, 0.3275], ["N", "4i", 0.3242, 0, 0.0701], ["N", "4i", 0.3915, 0, 0.486]], "relaxed_in": "r²SCAN", "starting_structure": "a guess, made by putting other elements into another crystal's structure, and relaxing or resizing it with learned potentials"}, "ground_state": {"method": "r²SCAN", "program": "dft", "energy_above_hull_meV_per_atom": 13}, "notes_on_the_results": {"notes": ["By their coarse meshes of k-points, the list's energies can be several meV off.", "The magnetic order is undecided, since the lowest states are too close to rank with confidence. One of them has a net moment of 1.2 μB per formula unit, and the values are for another. Spins are opposed in all of the Mn–Mn pairs at 5.11 Å and in none at 5.12 Å.", "This is the lowest state found from 19 collinear starts. The list's distances and energies, per Mn, are from rougher runs with fewer k-points, on the structure relaxed from parallel spins. With the two compared states relaxed and with the full k-points, this state lies 2.1 meV per Mn below parallel spins. The list leaves out further states, from +3.7 up.", "Without a U, r²SCAN may turn an insulating nitride with moments into a metal: in our tests HSE06 opened a gap of over 0.3 eV in 12 of 40 such metals."]}}